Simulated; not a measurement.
{"step": "H2O* + O* → 2 OH*", "face": "NiSi(010)", "method": "r²SCAN+rVV10 single points in two plane-wave PAW programs, our DFT code and VASP 6.6.1 (at 600 eV, mostly on its GW or hard potentials, with real-space projectors and from a rough start in RPBE), on a saddle and the minima on its two sides, as rev-vdW-DF2 made them from a learned potential's path. They share the slab of 80 atoms, the k-mesh and the smearing. Both values are without spin, so that they can be compared. rev-vdW-DF2 found no moment at the saddle, though r²SCAN may have a lower, magnetic state. The minima needn't be the lowest states of the reactants and products, and a star marks what is adsorbed. This tests the programs, and says nothing of the functional's own error.", "bonded": {"before": "O to 1 Si; O to 2 Si", "top": "O to 1 Si; O to 2 Si", "after": "O to 1 Si (×2)"}, "top_above_the_minimum_before_it_eV": {"our DFT code": 0.117, "VASP": 0.119, "difference": "0.002 eV, 1.7% of their mean size"}, "top_above_the_minimum_after_it_eV": {"our DFT code": 0.98, "VASP": 0.981, "difference": "0.001 eV, 0.1% of their mean size"}, "run_times": ["r²SCAN+rVV10 single point on a slab in our DFT code, with a search for lower electronic states, 3 runs (84 atoms): 107 to 177 s each on 16 vCPUs (AMD EPYC)."]}